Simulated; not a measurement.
{"title": "Diffusion of Ag through HfC, as an interstitial", "series": ["Ag in conducting carbides, between the sites", "Guests in HfC, between the sites"], "method": "Plane-wave PAW DFT in our DFT code, in a neutral periodic cell of the ideal crystal, of fixed size, at 0 K, with no zero-point energy or spin–orbit coupling. The learned potential PET-OMat-S 1.0 proposed starting structures, and gives none of the values. r²SCAN relaxed them with quicker settings: a 2×2×2 k-mesh, a smearing of 0.2 eV, coarser grids, larger cores for a host's late metals, and plane waves that fade out around 390 eV. r²SCAN's energies are single points at those structures, on a 5×5×5 mesh (interpolated from a coarser one) with that cutoff at 450 eV and a search for lower electronic and magnetic states, and are extrapolated from a smearing of 0.1 eV to none. PBEsol, RPBE and optB86b-vdW gave single points on the coarse mesh, with spin only where r²SCAN has moments and with those structures stretched to each one's own lattice, and take r²SCAN's correction for the mesh. HSE06 did likewise at r²SCAN's lattice, for r²SCAN's lowest form and highest saddle alone, though a hybrid on so coarse a mesh is unreliable in a conductor.", "search": "The potential found 8 forms and tried 53 paths between them. r²SCAN then made 10 relaxations, screened the saddles that could matter by single points, and made 2 climbing-image elastic bands, from bent starts. No saddle's vibrations were calculated. The search lets the guest push out a host atom that stays near, but adds no other defect to the ideal crystal. This is diffusion through the perfect lattice, while in a real film grain boundaries are often much faster.", "definitions": "The migration barrier is the highest saddle of the lowest path found on which the guest can travel without end, over the defect's lowest form. The highest saddle over the guest's own element is the solution energy plus the barrier. The guest comes from face-centred cubic Ag. The host's formation energy takes its carbon from diamond. A relaxation volume is by how much the defect would swell a free crystal, and directions are on the conventional cell's three axes.", "known_errors": "Interstitials' barriers in compounds haven't been checked against measurements. In tests, a final mesh 1.6 times as dense moved 9 barriers by 0.01 eV on average (0.4% of their size, and 0.03 eV at most), and 21 vacancies' formation energies by 0.03 eV on average (1.4% of their size, and 0.13 eV at most). Cells of twice the size moved 14 barriers by 0.09 eV on average (3.0% of their size, and 0.39 eV at most), and 12 vacancies' formation energies by 0.07 eV on average (2.3% of their size, and 0.29 eV at most). VASP in our DFT code's place moved 7 barriers by 0.01 eV on average (0.3% of their size, and 0.02 eV at most), and 4 vacancies' formation energies by 0.01 eV on average (0.3% of their size, and 0.02 eV at most). The search can miss a lower path or form. Of 53 routes that a test searched again, twice as hard and with other potentials, 4 ended with a saddle or a resting form over 0.1 eV lower, and 2 with one that much higher, by up to 23% of the barrier. ", "host": {"name": "HfC", "structure": "rock salt", "space_group": "Fm-3m (225)", "r²SCAN lattice constants, Å": [4.641, 4.641, 4.641], "r²SCAN bulk modulus, GPa": 245, "supercell": "128 sites, at least 13.13 Å from their images", "formation energy, eV per atom": {"r²SCAN": -1.14, "PBEsol": -1.0, "RPBE": -0.97, "optB86b-vdW": -1.05}, "r²SCAN mean Bader charges, e": {"Hf": 2.07, "C": -2.07}, "r²SCAN chemical potentials, in eV from the pure elements'": {"Hf-rich (where C vacancies cost nothing)": {"Hf": -0.84, "C": -1.44}, "C-rich": {"Hf": -2.28, "C": 0.0}}}, "values": {"migration barrier, eV": {"r²SCAN": 2.41, "PBEsol": 2.84, "RPBE": 2.51, "optB86b-vdW": 2.58, "HSE06": 2.77}, "solution energy, eV": {"r²SCAN": 8.53, "PBEsol": 8.08, "RPBE": 8.15, "optB86b-vdW": 8.29}, "highest saddle over the guest's own element, eV": {"r²SCAN": 10.94, "PBEsol": 10.92, "RPBE": 10.66, "optB86b-vdW": 10.87}, "directions": "That barrier is for travel in all three dimensions.", "with the guest never resting on a host atom's site": {"lowest such form over the lowest of all, eV": {"r²SCAN": 1.34, "PBEsol": 1.82, "RPBE": 1.52, "optB86b-vdW": 1.59}, "migration barrier from that form, eV": {"r²SCAN": 1.07, "PBEsol": 1.02, "RPBE": 1.0, "optB86b-vdW": 0.99}}, "agreement": "r²SCAN, PBEsol, RPBE and optB86b-vdW put the migration barrier from 2.41 to 2.84 eV, a spread of 18% of r²SCAN's value."}, "rates": {"about": "Each is log₁₀ of a rate in s⁻¹, as ν exp(−E/kT) with that functional's energy. ν is 3 THz, the frequency in a sine-shaped well of the limiting hop's r²SCAN height, length and mass. That leaves out the entropy and the number of equivalent hops, which can add two or more decades, and an error of 0.1 eV is 0.75 decades at 400 °C.", "one interstitial's passages over the highest saddle": {"100 °C": {"r²SCAN": -20.0, "PBEsol": -25.8, "RPBE": -21.5, "optB86b-vdW": -22.4}, "400 °C": {"r²SCAN": -5.6, "PBEsol": -8.8, "RPBE": -6.3, "optB86b-vdW": -6.9}, "800 °C": {"r²SCAN": 1.2, "PBEsol": -0.9, "RPBE": 0.7, "optB86b-vdW": 0.3}}}, "the lowest form, in r²SCAN": {"form": "The guest is on a site of C, 0.16 Å from its centre. Empty or shared site: C (3.1 Å from the guest). An atom of C (2.5 Å from the guest) lies off the sites, 1.26 Å from an atom of C. An atom of C (3.5 Å from the guest) lies off the sites, 1.26 Å from an atom of C.", "guest's nearest atoms' distances, Å": {"C": [2.5, 3.21, 3.21, 3.22, 3.23], "Hf": [2.55, 2.57, 2.57, 2.58, 2.63, 2.65]}, "guest's Bader charge, e": -0.77, "guest's Bader volume, Å³": 17.9, "guest's moment, μB": 0.0, "relaxation volume, Å³": 26.8, "atoms around the guest (x y z from it, Å)": "C 0.00 -2.00 -1.49; Hf 0.00 0.19 -2.54; Hf -2.56 0.12 0.13; Hf 2.56 0.12 0.13; Hf 0.00 -2.54 0.46; Hf 0.00 2.63 0.12; Hf 0.00 0.12 2.65; C -2.31 0.11 -2.22; C 2.31 0.11 -2.22; C -2.33 -2.22 0.16; C 2.34 -2.22 0.15; C 0.00 2.43 -2.24; C 2.32 2.43 0.10; C -2.33 2.43 0.11; C 2.32 0.11 2.43; C -2.33 0.12 2.44; C 0.00 -2.20 2.58; C 0.00 2.43 2.42; C 0.00 -2.17 -2.75"}, "the highest saddle, in r²SCAN": {"on a hop in which": "the guest moves 2.31 Å", "guest's nearest atoms' distances, Å": {"C": [1.99, 1.99], "Hf": [2.26, 2.26]}, "guest's Bader charge, e": -0.12, "guest's Bader volume, Å³": 13.3, "guest's moment, μB": 0.0, "relaxation volume, Å³": 27.0, "atoms around the guest (x y z from it, Å)": "C 1.41 0.00 -1.41; C -1.41 0.00 1.41; Hf 1.60 0.00 1.60; Hf -1.60 0.00 -1.60; Hf 1.19 -2.28 -1.19; Hf 1.19 2.28 -1.19; Hf -1.19 2.28 1.19; Hf -1.19 -2.28 1.19; C 1.21 2.28 1.21; C -1.21 -2.28 -1.21; C 1.21 -2.28 1.22; C -1.22 2.28 -1.21"}, "path": {"about": "Energies here are r²SCAN's with the quicker settings, over form A, which is the lowest with the final ones. These hops can be repeated without end, and each round advances the guest by 1.64 Å along [1 0 1] on average.", "forms": {"A": {"energy, eV": 0.0, "form": "The guest is on a site of C, 0.16 Å from its centre. Empty or shared site: C (3.1 Å from the guest). An atom of C (2.5 Å from the guest) lies off the sites, 1.26 Å from an atom of C. An atom of C (3.5 Å from the guest) lies off the sites, 1.26 Å from an atom of C."}, "B": {"energy, eV": 1.3, "form": "The guest lies off the sites, 2.0 Å from the nearest."}}, "hops": [{"from": "B", "to": "B", "in which": "the guest moves 2.31 Å", "top, eV": 2.35}]}, "run_times": ["r²SCAN relaxation of the perfect supercell, in our DFT code (128 atoms): 133 s on 16 vCPUs (AMD EPYC).", "r²SCAN single points at the full cutoff, on the fine mesh with a search for lower electronic states, and on the coarse mesh, in our DFT code, 5 runs (128 to 129 atoms): 469 to 1,462 s each on 32 vCPUs (AMD EPYC, Intel Xeon).", "single points in PBEsol, RPBE, optB86b-vdW, in our DFT code, 2 runs (128 to 129 atoms): 237 to 1,927 s each on 8 vCPUs (AMD EPYC, Intel Xeon).", "relaxations of a reference crystal or molecule in each functional, in our DFT code, 8 runs (1 to 8 atoms): 5 to 24 s each on 8 vCPUs (AMD EPYC, Intel Xeon).", "a search for forms and paths with the learned potential PET-OMat-S 1.0, which only proposes structures (129 atoms): 947 s on 8 vCPUs (AMD EPYC).", "a stretch of the search for the lowest path, which is many r²SCAN relaxations and elastic bands, in our DFT code (129 atoms): 2,385 s on 16 vCPUs (AMD EPYC).", "single points in HSE06, in our DFT code (129 atoms): 74 s on one H100."]}